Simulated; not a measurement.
{"material": "R-3m RbLuSe₂(10-14) on P4₂/mnm GeO₂(100)", "family": "junctions of semiconductors and insulators", "design": {"substrate": "GeO2", "film": "RbLuSe2", "fit": 1}, "method": "One abrupt interface between two stoichiometric slabs in vacuum, at 0 K, with the film strained to the substrate. Indices are on the axes of each space group's standard setting. Each crystal was relaxed beforehand in r²SCAN+rVV10 in VASP. The learned potential PET-MAD ranked its faces and endings, and with D3 chose the arrangement, and but for magnetic metals and some other magnets set the film's thinning and inner displacements and each slab's far face, which DFT holds as they are. r²SCAN+rVV10 in our DFT code (PAW, 480 eV, dipole correction) relaxed up to 6 Å on each side of the interface, and the same atoms of each slab alone, for up to three pairs of endings. The values are those of the pair with the highest work of separation less the cost of its two cuts, which is the potential's less what the bare slabs gain in DFT. Band edges are those of the unstrained bulk crystals in HSE06, plus any spin–orbit shift from r²SCAN in VASP, lined up by the atoms' potentials in each slab's middle, and followed to the interface along any field there.", "check_against_measurements": {"summary": "The valence offsets were compared with published measurements on 103 pairs, whatever face was measured, and the conduction offsets on 40, many of them derived from measured gaps. They were 0.91 and 0.93 eV off (root mean square). Half of the valence offsets were within 0.38 eV, but 19 missed by over 1 eV, and the worst by 3.9 eV. Sorted afterwards, those with a face that is said to be made neutral by a partly filled plane, or with a warning of a field, did no better than predicting no change, and those with a gap of over 6 eV were about 1.2 eV off. The work and the dipole are unchecked. About a fifth of the library was added after this comparison: most of its magnets, ordered alloys and semimetals, every crystal of over 24 atoms, and those with Pr, Nd or a noble gas.", "properties": {"valence offset": {"bar": "missed, with a mean error in a change of 0.92 eV, against a bar of 0.35 and 1.76 for predicting no change", "least_change_taken_as_resolved": "0.95 eV"}, "conduction offset": {"bar": "missed, with a mean error in a change of 0.70 eV, against a bar of 0.35 and 1.42 for predicting no change", "least_change_taken_as_resolved": "0.95 eV"}}}, "known_limit": "Where our DFT code holds a lanthanide's 4f shell in the core, it uses pslibrary's PAW files with an added f projector. That projector was set by agreement with VASP, so a repeat in VASP isn't wholly independent.", "warnings": ["The 4f electrons of Lu are held in the core, as for a trivalent atom, by pslibrary's PAW files with an added f projector that was set by agreement with VASP.", "Nothing tests how far the two crystals would react in time, or whether this interface could be grown. Other faces, endings or oxygen contents can give very different values."], "substrate": {"formula": "GeO2", "space_group": "P4_2/mnm", "lattice_lengths_A": [4.4, 4.4, 2.875], "face": "(100)", "cells_in_the_ending": 1, "outer_planes_before_relaxing": "O, Ge at 0.9 Å, O at 1.7 Å, O at 2.2 Å", "on_the_relaxed_bare_face": "each element's outermost atom lies at a depth of 0.0 Å for O and 1.0 Å for Ge", "hse06_gap_eV": 3.75, "r2scan_rvv10_gap_without_spin_orbit_coupling_eV": 2.51, "spin_orbit_coupling_included": true, "bare_ionisation_energy_eV": 9.58, "bare_electron_affinity_eV": 5.83}, "film": {"formula": "RbLuSe2", "space_group": "R-3m", "lattice_lengths_A": [4.111, 4.111, 23.668], "face": "(10-14)", "cells_in_the_ending": 1, "outer_planes_before_relaxing": "RbLuSe, Se at 0.5 Å", "on_the_relaxed_bare_face": "each element's outermost atom lies at a depth of 0.0 Å for Rb, 0.0 Å for Se and 0.6 Å for Lu", "note": "The lattice lengths are the unstrained crystal's, and the bare levels the strained film's.", "hse06_gap_eV": 2.65, "r2scan_rvv10_gap_without_spin_orbit_coupling_eV": 2.34, "spin_orbit_coupling_included": true, "bare_ionisation_energy_eV": 4.73, "bare_electron_affinity_eV": 2.08}, "fit": "2 cells of RbLuSe₂(10-14) on 6 of GeO₂(100), with [1-210] along [001], in 75.9 Å² and 192 atoms; the film is strained by +4.9% and −4.4% in the plane and +0.4% along its normal", "values": {"valence_offset_eV": 3.31, "conduction_offset_eV": 2.21, "work_of_separation_J_per_m2": 0.71, "shortest_distance_across_A": 2.27, "interface_dipole_eV": -1.54, "alignment": "staggered (type II), with the lower conduction edge in GeO₂ and the higher valence edge in RbLuSe₂"}, "standard_errors": {}, "definitions": {"valence_offset_eV": "The film's valence edge less the substrate's.", "conduction_offset_eV": "The film's conduction edge less the substrate's.", "work_of_separation_J_per_m2": "The energy to part the interface into two relaxed slabs, with the film still strained.", "shortest_distance_across_A": "The shortest distance between an atom of the substrate and one of the film.", "interface_dipole_eV": "How far joining raises the film's levels against the substrate's, from where a common vacuum level puts them."}, "search": ["the learned potential PET-MAD, with D3's dispersion, relaxed 32 placings, and has a work of separation of 0.77 J/m² for this one", "GeO₂ ends, before relaxing and in one cell of its face, in O, Ge at 0.9 Å, O at 1.7 Å, O at 2.2 Å", "RbLuSe₂ ends, before relaxing and in one cell of its face, in RbLuSe, Se at 0.5 Å"], "other_endings": [], "bonding": "shortest distance across 2.27 Å (Lu–O, the film's atom first); contacts within 1.17 times their covalent radii and 0.7 Å of both atoms' shortest: Lu–O 2.6 per nm² at 2.27 Å, Se–Ge 1.3 per nm² at 2.46 Å, Rb–O 5.3 per nm² at 2.64–3.24 Å", "structure": {"cell_A": [[8.626, 0.0, 0.0], [0.0, 8.799, 0.0], [0.0, 0.0, 50.4]], "symbols": "O Ge O O Ge O O Ge O O Ge O O Ge O O Ge O O Ge O O Ge O O Ge O O Ge O O Ge O O Ge O O Ge O O Ge O O Ge O O Ge O O Ge O O Ge O O Ge O O Ge O O Ge O O Ge O O Ge O O Ge O O Ge O O Ge O O Ge O O Ge O O Ge O O Ge O O Ge O O Ge O O Ge O O Ge O O Ge O O Ge O O Ge O O Ge O O Ge O O Ge O O Ge O O Ge O O Ge O O Ge O O Ge O O Ge O O Ge O O Ge O Se Rb Lu Se Se Rb Lu Se Se Rb Lu Se Se Rb Lu Se Se Rb Lu Se Se Rb Lu Se Se Rb Lu Se Se Rb Lu Se Se Rb Lu Se Se Rb Lu Se Se Rb Lu Se Se Rb Lu Se", "substrate_atoms": 144, "positions_from_the_learned_potential_A": [[8.62, 1.6, 7.54], [1.44, 2.12, 8.51], [0.0, 3.2, 9.28], [1.44, 0.92, 9.9], [0.0, 0.0, 10.71], [1.44, 3.54, 11.56], [8.63, 1.34, 12.06], [1.44, 2.2, 12.92], [0.0, 3.06, 13.77], [1.44, 0.86, 14.26], [0.0, 0.0, 15.12], [1.44, 3.54, 15.97], [0.0, 1.34, 16.46], [1.44, 2.2, 17.32], [0.0, 3.06, 18.17], [1.44, 0.86, 18.66], [0.0, 0.0, 19.52], [1.45, 3.56, 20.38], [0.02, 1.34, 20.87], [1.47, 2.26, 21.73], [8.62, 3.12, 22.48], [1.43, 1.02, 23.13], [8.62, 8.77, 23.85], [1.25, 3.61, 24.94], [8.62, 6.0, 7.54], [1.44, 6.52, 8.51], [0.0, 7.6, 9.28], [1.44, 5.32, 9.9], [0.0, 4.4, 10.71], [1.44, 7.94, 11.56], [8.63, 5.74, 12.06], [1.44, 6.6, 12.92], [0.0, 7.46, 13.77], [1.44, 5.26, 14.26], [0.0, 4.4, 15.12], [1.44, 7.94, 15.97], [0.0, 5.74, 16.46], [1.44, 6.6, 17.32], [0.0, 7.46, 18.17], [1.44, 5.26, 18.66], [0.0, 4.4, 19.52], [1.45, 7.94, 20.4], [0.01, 5.72, 20.92], [1.44, 6.59, 21.74], [0.0, 7.51, 22.56], [1.41, 5.38, 23.27], [8.6, 4.3, 23.82], [1.43, 8.25, 24.87], [2.87, 1.6, 7.54], [4.31, 2.12, 8.51], [2.88, 3.2, 9.28], [4.31, 0.92, 9.9], [2.88, 0.0, 10.71], [4.31, 3.54, 11.56], [2.88, 1.34, 12.06], [4.31, 2.2, 12.92], [2.88, 3.06, 13.77], [4.31, 0.86, 14.26], [2.88, 0.0, 15.12], [4.31, 3.54, 15.97], [2.88, 1.34, 16.46], [4.31, 2.2, 17.32], [2.88, 3.06, 18.17], [4.31, 0.86, 18.66], [2.88, 0.0, 19.52], [4.3, 3.56, 20.38], [2.88, 1.37, 20.9], [4.28, 2.26, 21.73], [2.88, 3.17, 22.67], [4.32, 1.02, 23.13], [2.88, 8.77, 23.89], [4.51, 3.61, 24.94], [2.87, 6.0, 7.54], [4.31, 6.52, 8.51], [2.88, 7.6, 9.28], [4.31, 5.32, 9.9], [2.88, 4.4, 10.71], [4.31, 7.94, 11.56], [2.88, 5.74, 12.06], [4.31, 6.6, 12.92], [2.88, 7.46, 13.77], [4.31, 5.26, 14.26], [2.88, 4.4, 15.12], [4.31, 7.94, 15.97], [2.88, 5.74, 16.46], [4.31, 6.6, 17.32], [2.88, 7.46, 18.17], [4.31, 5.26, 18.66], [2.88, 4.4, 19.52], [4.31, 7.94, 20.4], [2.88, 5.72, 20.94], [4.31, 6.59, 21.74], [2.88, 7.48, 22.6], [4.35, 5.38, 23.27], [2.88, 4.45, 24.24], [4.33, 8.25, 24.87], [5.75, 1.6, 7.54], [7.19, 2.12, 8.51], [5.75, 3.2, 9.28], [7.19, 0.92, 9.9], [5.75, 0.0, 10.71], [7.19, 3.54, 11.56], [5.75, 1.34, 12.06], [7.19, 2.2, 12.92], [5.75, 3.06, 13.77], [7.19, 0.86, 14.26], [5.75, 0.0, 15.12], [7.19, 3.54, 15.97], [5.75, 1.34, 16.46], [7.19, 2.2, 17.32], [5.75, 3.06, 18.17], [7.19, 0.86, 18.66], [5.75, 0.0, 19.52], [7.19, 3.55, 20.36], [5.73, 1.34, 20.87], [7.19, 2.18, 21.63], [5.76, 3.12, 22.48], [7.19, 1.0, 23.08], [5.76, 8.77, 23.85], [7.19, 3.62, 24.74], [5.75, 6.0, 7.54], [7.19, 6.52, 8.51], [5.75, 7.6, 9.28], [7.19, 5.32, 9.9], [5.75, 4.4, 10.71], [7.19, 7.94, 11.56], [5.75, 5.74, 12.06], [7.19, 6.6, 12.92], [5.75, 7.46, 13.77], [7.19, 5.26, 14.26], [5.75, 4.4, 15.12], [7.19, 7.94, 15.97], [5.75, 5.74, 16.46], [7.19, 6.6, 17.32], [5.75, 7.46, 18.17], [7.19, 5.26, 18.66], [5.75, 4.4, 19.52], [7.19, 7.94, 20.39], [5.75, 5.72, 20.92], [7.19, 6.61, 21.7], [5.75, 7.51, 22.56], [7.19, 5.41, 23.16], [5.78, 4.3, 23.83], [7.19, 8.29, 24.9], [0.72, 2.28, 42.84], [7.19, 8.44, 42.86], [7.19, 3.96, 42.3], [0.72, 5.89, 42.3], [7.19, 3.97, 39.63], [0.72, 1.41, 39.54], [0.72, 5.87, 39.5], [7.19, 7.7, 39.25], [0.72, 5.66, 36.69], [7.19, 3.13, 36.42], [7.19, 7.53, 36.42], [0.73, 0.61, 36.16], [7.19, 7.41, 33.62], [0.72, 4.89, 33.36], [0.72, 0.49, 33.36], [7.19, 2.37, 33.1], [0.71, 0.28, 30.63], [7.2, 6.5, 30.33], [7.19, 2.17, 30.27], [0.76, 4.0, 30.01], [7.19, 1.85, 27.57], [5.14, 8.07, 27.37], [5.1, 3.69, 27.13], [7.19, 5.53, 27.17], [5.03, 2.28, 42.84], [2.88, 8.44, 42.86], [2.87, 3.96, 42.3], [5.04, 5.89, 42.3], [2.88, 3.97, 39.63], [5.04, 1.41, 39.54], [5.03, 5.87, 39.5], [2.88, 7.7, 39.25], [5.03, 5.66, 36.69], [2.88, 3.13, 36.42], [2.88, 7.53, 36.42], [5.04, 0.61, 36.16], [2.88, 7.41, 33.62], [5.04, 4.89, 33.36], [5.04, 0.49, 33.36], [2.88, 2.37, 33.1], [5.05, 0.28, 30.63], [2.88, 6.56, 30.09], [2.88, 2.16, 30.23], [5.0, 4.0, 30.01], [2.88, 1.87, 27.53], [0.62, 8.07, 27.37], [0.65, 3.69, 27.13], [2.87, 5.55, 26.53]], "relaxed_positions_A": [[8.62, 1.6, 7.54], [1.44, 2.12, 8.51], [0.0, 3.2, 9.28], [1.44, 0.92, 9.9], [0.0, 0.0, 10.71], [1.44, 3.54, 11.56], [8.63, 1.34, 12.06], [1.44, 2.2, 12.92], [0.0, 3.06, 13.77], [1.44, 0.86, 14.26], [0.0, 0.0, 15.12], [1.44, 3.54, 15.97], [0.0, 1.34, 16.46], [1.44, 2.2, 17.32], [0.0, 3.06, 18.17], [1.44, 0.86, 18.66], [0.0, 0.0, 19.52], [1.45, 3.55, 20.35], [0.02, 1.34, 20.85], [1.47, 2.25, 21.73], [8.62, 3.13, 22.44], [1.43, 1.0, 23.11], [8.62, 8.77, 23.85], [1.26, 3.57, 24.89], [8.62, 6.0, 7.54], [1.44, 6.52, 8.51], [0.0, 7.6, 9.28], [1.44, 5.32, 9.9], [0.0, 4.4, 10.71], [1.44, 7.94, 11.56], [8.63, 5.74, 12.06], [1.44, 6.6, 12.92], [0.0, 7.46, 13.77], [1.44, 5.26, 14.26], [0.0, 4.4, 15.12], [1.44, 7.94, 15.97], [0.0, 5.74, 16.46], [1.44, 6.6, 17.32], [0.0, 7.46, 18.17], [1.44, 5.26, 18.66], [0.0, 4.4, 19.52], [1.44, 7.92, 20.38], [0.0, 5.72, 20.9], [1.44, 6.57, 21.76], [-0.0, 7.51, 22.54], [1.4, 5.37, 23.24], [8.59, 4.29, 23.83], [1.42, 8.22, 24.85], [2.87, 1.6, 7.54], [4.31, 2.12, 8.51], [2.88, 3.2, 9.28], [4.31, 0.92, 9.9], [2.88, 0.0, 10.71], [4.31, 3.54, 11.56], [2.88, 1.34, 12.06], [4.31, 2.2, 12.92], [2.88, 3.06, 13.77], [4.31, 0.86, 14.26], [2.88, 0.0, 15.12], [4.31, 3.54, 15.97], [2.88, 1.34, 16.46], [4.31, 2.2, 17.32], [2.88, 3.06, 18.17], [4.31, 0.86, 18.66], [2.88, 0.0, 19.52], [4.3, 3.55, 20.35], [2.88, 1.36, 20.87], [4.28, 2.25, 21.73], [2.88, 3.16, 22.62], [4.32, 1.0, 23.11], [2.88, 8.76, 23.89], [4.49, 3.57, 24.89], [2.87, 6.0, 7.54], [4.31, 6.52, 8.51], [2.88, 7.6, 9.28], [4.31, 5.32, 9.9], [2.88, 4.4, 10.71], [4.31, 7.94, 11.56], [2.88, 5.74, 12.06], [4.31, 6.6, 12.92], [2.88, 7.46, 13.77], [4.31, 5.26, 14.26], [2.88, 4.4, 15.12], [4.31, 7.94, 15.97], [2.88, 5.74, 16.46], [4.31, 6.6, 17.32], [2.88, 7.46, 18.17], [4.31, 5.26, 18.66], [2.88, 4.4, 19.52], [4.31, 7.93, 20.38], [2.87, 5.72, 20.92], [4.31, 6.57, 21.76], [2.87, 7.48, 22.58], [4.35, 5.37, 23.24], [2.88, 4.45, 24.27], [4.33, 8.22, 24.84], [5.75, 1.6, 7.54], [7.19, 2.12, 8.51], [5.75, 3.2, 9.28], [7.19, 0.92, 9.9], [5.75, 0.0, 10.71], [7.19, 3.54, 11.56], [5.75, 1.34, 12.06], [7.19, 2.2, 12.92], [5.75, 3.06, 13.77], [7.19, 0.86, 14.26], [5.75, 0.0, 15.12], [7.19, 3.54, 15.97], [5.75, 1.34, 16.46], [7.19, 2.2, 17.32], [5.75, 3.06, 18.17], [7.19, 0.86, 18.66], [5.75, 0.0, 19.52], [7.19, 3.54, 20.33], [5.73, 1.34, 20.85], [7.19, 2.18, 21.64], [5.76, 3.13, 22.44], [7.19, 0.99, 23.06], [5.76, 8.77, 23.85], [7.19, 3.52, 24.65], [5.75, 6.0, 7.54], [7.19, 6.52, 8.51], [5.75, 7.6, 9.28], [7.19, 5.32, 9.9], [5.75, 4.4, 10.71], [7.19, 7.94, 11.56], [5.75, 5.74, 12.06], [7.19, 6.6, 12.92], [5.75, 7.46, 13.77], [7.19, 5.26, 14.26], [5.75, 4.4, 15.12], [7.19, 7.94, 15.97], [5.75, 5.74, 16.46], [7.19, 6.6, 17.32], [5.75, 7.46, 18.17], [7.19, 5.26, 18.66], [5.75, 4.4, 19.52], [7.19, 7.93, 20.37], [5.74, 5.72, 20.9], [7.19, 6.6, 21.71], [5.75, 7.5, 22.54], [7.19, 5.4, 23.15], [5.78, 4.28, 23.83], [7.19, 8.27, 24.87], [0.71, 2.26, 42.74], [7.19, 8.42, 42.76], [7.18, 3.94, 42.2], [0.72, 5.86, 42.2], [7.19, 3.95, 39.53], [0.72, 1.38, 39.45], [0.72, 5.85, 39.4], [7.19, 7.68, 39.15], [0.72, 5.63, 36.59], [7.19, 3.11, 36.33], [7.19, 7.51, 36.32], [0.72, 0.59, 36.06], [7.19, 7.39, 33.52], [0.72, 4.87, 33.26], [0.72, 0.47, 33.26], [7.19, 2.35, 33.0], [0.71, 0.3, 30.51], [7.19, 6.5, 30.22], [7.19, 2.14, 30.21], [0.76, 3.99, 29.87], [7.19, 1.83, 27.46], [5.13, 8.03, 27.35], [5.1, 3.64, 27.08], [7.19, 5.5, 26.91], [5.03, 2.26, 42.74], [2.88, 8.42, 42.76], [2.87, 3.94, 42.2], [5.03, 5.86, 42.2], [2.87, 3.95, 39.53], [5.03, 1.38, 39.45], [5.03, 5.85, 39.4], [2.88, 7.68, 39.15], [5.03, 5.63, 36.59], [2.88, 3.11, 36.33], [2.88, 7.51, 36.32], [5.03, 0.59, 36.06], [2.87, 7.39, 33.52], [5.03, 4.87, 33.26], [5.03, 0.47, 33.26], [2.88, 2.35, 33.0], [5.04, 0.3, 30.51], [2.88, 6.56, 30.17], [2.88, 2.13, 30.17], [5.0, 3.99, 29.87], [2.88, 1.85, 27.41], [0.63, 8.03, 27.35], [0.66, 3.64, 27.08], [2.88, 5.56, 26.47]], "largest_force_eV_per_A": 0.067}, "notes_on_the_results": {"warnings": ["In the slab of RbLuSe₂, the elements' potentials have shifted from the bulk's by amounts that differ by 0.49 eV, and their mean places its edges."]}, "run_times": ["structure search with the learned potential PET-MAD and D3 (192 atoms): 481 s on 16 vCPUs (AMD EPYC).", "r²SCAN+rVV10 potentials and edges of a bulk crystal in our DFT code (6 atoms): 4 s on 16 vCPUs (AMD EPYC).", "HSE06 band edges of a bulk crystal in our DFT code (6 atoms): 5 s on 16 vCPUs (AMD EPYC).", "r²SCAN+rVV10 potentials and edges of a bulk crystal in our DFT code (4 atoms): 6 s on 16 vCPUs (AMD EPYC).", "HSE06 band edges of a bulk crystal in our DFT code (4 atoms): 39 s on 16 vCPUs (AMD EPYC).", "r²SCAN+rVV10 relaxation of a slab in our DFT code, 3 runs (48 to 192 atoms): 63 to 4,182 s each on 16 vCPUs (AMD EPYC, Intel Xeon).", "r²SCAN+rVV10 single point of a slab in our DFT code (192 atoms): 660 s on 60 vCPUs (Intel Xeon).", "r²SCAN+rVV10 relaxation of a slab in our DFT code (144 atoms): 170 s on 16 vCPUs (AMD EPYC).", "r²SCAN+rVV10 single point of a slab in our DFT code (144 atoms): 145 s on 16 vCPUs (AMD EPYC).", "r²SCAN+rVV10 single point of a slab in our DFT code (48 atoms): 116 s on 16 vCPUs (AMD EPYC)."]}